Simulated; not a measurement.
{"property": "nucleation of a metal on a surface: a small cluster, flat against heaped", "metal": "Cu", "atoms": 4, "substrate": "Mo(110)", "series": ["Cu clusters on Mo(110), by the number of atoms", "Clusters of 4 atoms on Mo(110), by the metal", "Clusters of 4 Cu atoms, by the substrate"], "slab": "The slab was cut from the bulk crystal, and its lowest 48 atoms are held. Its cell has 96 atoms.", "method": "Plane-wave PAW DFT, with a dipole correction, a 3×3 k-mesh and 0.15 eV of Gaussian smearing, from which the energies are extrapolated to none. r²SCAN+rVV10 (cutoff 450 eV) chose the structures. RPBE (420 eV) and PBEsol (420 eV) relaxed those again wherever they give a value, with no wider search. Each of these has its own lattice constant. In the DFT code each final energy had a search for lower electronic states with collinear spins, which doesn't try every magnetic order. There is no spin–orbit, zero-point or thermal term, and no vibrations were calculated. The free atom is in each method's lowest state, which needn't be the real atom's.", "search": "The learned potentials PET-MAD-S v1.6.0 and PET-OMat-S v1.0.0 (with D3) relaxed 216 random, grown and altered starts, and any that split or came within 4.3 Å of its periodic image was dropped. r²SCAN+rVV10 at 450 eV on a 2×2 k-mesh shifted off Γ began to relax 10 of their low structures, and went on with 5, of which 2 had the full settings. A potential also chose some of the relaxations' steps, but every structure here ends on DFT's own forces (at most 0.06 eV/Å, or 0.08 in the other relaxed methods).", "definitions": "A cluster is heaped if an atom sits on top of others, or stands over 1.2 Å above one and clearly further from the slab, so an upright one counts. Any other is called flat, and can be tilted, puckered or even three-dimensional. Either may be a saddle. One under which a bond of the slab has parted counts apart, as reacted. Reactions, alloying and defects weren't searched for. But for their difference, the energies are of the lower of flat and heaped, and a positive binding is a gain.", "known_errors": "This method missed our own marks against measurements. In r²SCAN+rVV10, dimers' binding on metals had a median error of 47% (0.09 eV; always guessing the measured median gives 34%), too strong in 6 of 14, with the right sign in 10 of 11 changes over 0.1 eV. Lone atoms' binding, nearly all on metals, had a median error of 26% (0.53 eV; always guessing the measured median gives 15%), too strong in 21 of 26, with the right sign in 48 of 62 changes over 0.1 eV. Whether the flat cluster of six is the lower gave the observed wetting in 50 of 59 pairs, and wrongly said 'wets' in 9 and 'does not wet' in 0, while guessing that metals alone are wetted gets 50. No nitride, silica or passivated face was among these. A search of twice the effort from another seed, on 25 random pairs of this sort, ended over 0.1 eV lower for 8 of 129 structures and as much higher for 1 (by at most 1.2 eV, or 11% of that one's binding against free atoms). It found 6 forms that the first hadn't, and missed 3. With a denser mesh (and a metal one layer thicker) or a wider sheet, the binding per atom of 12 clusters of four against free atoms moved by at most 0.09 eV (2%). Heaped less flat moved by at most 0.11 eV (10% of its mean size), but for one case whose new search missed the lowest heap, by 2.0 eV.", "energies_eV": {"heaped less flat, for the whole cluster (positive if flat is lower)": {"r²SCAN+rVV10": 1.32, "RPBE": 1.03, "PBEsol": 1.3}, "binding per atom, against lone adatoms": {"r²SCAN+rVV10": 0.27, "RPBE": 0.16, "PBEsol": 0.26}, "binding of the last atom, against a lone adatom": {"r²SCAN+rVV10": 0.46, "RPBE": 0.27, "PBEsol": 0.45}, "energy per atom over the bulk metal": {"r²SCAN+rVV10": 0.11, "RPBE": -0.07, "PBEsol": 0.07}, "binding per atom, against free atoms": {"r²SCAN+rVV10": 4.02, "RPBE": 3.11, "PBEsol": 4.0}, "binding against two clusters, of 2 and 2 atoms": {"r²SCAN+rVV10": 0.53, "RPBE": 0.32, "PBEsol": 0.51}}, "agreement_on_the_sign": {"heaped less flat, for the whole cluster (positive if flat is lower)": "all 3 methods agree", "binding per atom, against lone adatoms": "all 3 methods agree"}, "structures_in_r²SCAN+rVV10": {"surface_cell_ang": [[10.89, -7.7], [7.26, 10.27]], "flat": {"shape": "planar", "raised_atoms": 0, "distances_between_neighbours_ang": [2.53, 2.53, 2.53, 2.53, 2.95], "each_atom's_nearest_in_the_slab_ang": ["Mo 2.45, Mo 2.61", "Mo 2.52, Mo 2.52, Mo 2.79", "Mo 2.45, Mo 2.61", "Mo 2.52, Mo 2.52, Mo 2.79"], "heights_over_the_clean_slab's_highest_atom_but_H_ang": [1.97, 1.91, 1.97, 1.91], "largest_move_of_a_slab_atom_but_H_ang": 0.1, "bader_charge_e": -0.94, "atoms'_Hirshfeld_moments_muB": [0.0, 0.0, 0.0, 0.0], "moment_of_the_cell_muB": 0.0, "work_function_eV": 4.58, "binding_within_the_cluster_lifted_off_and_frozen_eV": 5.73, "binding_of_that_frozen_cluster_to_the_slab_eV": 10.36, "distance_to_its_periodic_image_ang": 9.2, "atoms_from_its_middle_ang": ["Cu -0.85 -1.21 0.03", "Cu -1.67 1.18 -0.03", "Cu 0.85 1.20 0.03", "Cu 1.67 -1.18 -0.03"], "nearest_slab_atoms_ang": ["Mo 0.00 0.00 -1.93", "Mo -2.78 -0.07 -1.91", "Mo -0.86 2.65 -1.91", "Mo 0.86 -2.65 -1.91", "Mo 2.79 0.07 -1.91", "Mo 1.85 2.62 -1.93", "Mo -1.85 -2.62 -1.93", "Mo -3.58 2.53 -1.89", "Mo 3.58 -2.53 -1.88"]}, "heaped": {"shape": "three-dimensional", "raised_atoms": 1, "distances_between_neighbours_ang": [2.36, 2.36, 2.36, 2.54, 2.54, 3.04], "each_atom's_nearest_in_the_slab_ang": ["Mo 3.78", "Mo 2.51, Mo 2.57, Mo 2.82", "Mo 2.54, Mo 2.54, Mo 2.86", "Mo 2.51, Mo 2.57, Mo 2.82"], "heights_over_the_clean_slab's_highest_atom_but_H_ang": [3.7, 1.96, 1.94, 1.96], "largest_move_of_a_slab_atom_but_H_ang": 0.09, "bader_charge_e": -0.74, "atoms'_Hirshfeld_moments_muB": [0.0, 0.0, 0.0, 0.0], "moment_of_the_cell_muB": 0.0, "work_function_eV": 4.48, "binding_within_the_cluster_lifted_off_and_frozen_eV": 5.8, "binding_of_that_frozen_cluster_to_the_slab_eV": 8.97, "distance_to_its_periodic_image_ang": 9.5, "atoms_from_its_middle_ang": ["Cu -0.14 0.10 1.31", "Cu -1.39 -0.88 -0.43", "Cu 1.15 -0.81 -0.45", "Cu 0.37 1.60 -0.43"], "nearest_slab_atoms_ang": ["Mo -0.70 0.49 -2.41", "Mo 2.12 0.54 -2.37", "Mo 0.20 -2.18 -2.37", "Mo -2.51 -2.13 -2.37", "Mo 1.17 3.08 -2.37", "Mo 2.92 -2.06 -2.32", "Mo -3.37 0.45 -2.34", "Mo -1.55 3.03 -2.34"]}}, "lone_adatom": {"binding_against_the_free_atom_eV": {"r²SCAN+rVV10": 3.75, "RPBE": 2.95, "PBEsol": 3.74}, "in_r²SCAN+rVV10": {"each_atom's_nearest_in_the_slab_ang": ["Mo 2.50, Mo 2.50"], "heights_over_the_clean_slab's_highest_atom_but_H_ang": [1.89], "largest_move_of_a_slab_atom_but_H_ang": 0.05, "bader_charge_e": -0.27, "atoms'_Hirshfeld_moments_muB": [0.0], "moment_of_the_cell_muB": 0.0, "work_function_eV": 4.65}}, "free_atom's_unpaired_electrons": {"r²SCAN+rVV10": 1.0, "RPBE": 1.0, "PBEsol": 1.0}, "bulk_metal_cohesive_energy_eV": {"r²SCAN+rVV10": 4.14, "RPBE": 3.04, "PBEsol": 4.08}, "clean_slab_in_r²SCAN+rVV10": {"work_function_eV": 4.75}, "other_runs": "Those of the lone adatom, the clean slab and the other references are in this pair's record of two atoms, and each smaller cluster's in its own.", "run_times": ["search for a cluster's structures on the learned potential PET-MAD-S v1.6.0 (100 atoms): 693 s on 8 vCPUs (AMD EPYC).", "search for a cluster's structures on the learned potential PET-OMat-S v1.0.0 (100 atoms): 235 s on 8 vCPUs (AMD EPYC).", "r²SCAN+rVV10 points of a first look at a cluster (first steps chosen on PET-MAD-S v1.6.0, corrected to them), in the DFT code, 5 runs (100 atoms): 238 to 280 s each on 8 vCPUs (AMD EPYC, Intel Xeon).", "r²SCAN+rVV10 points of a first look at a cluster (first steps chosen on PET-OMat-S v1.0.0, corrected to them), in the DFT code, 5 runs (100 atoms): 264 to 378 s each on 8 vCPUs (Intel Xeon).", "r²SCAN+rVV10 points that relax a cluster (first steps chosen on PET-MAD-S v1.6.0, corrected to them), in the DFT code, 4 runs (100 atoms): 91 to 283 s each on 8 vCPUs (AMD EPYC, Intel Xeon).", "r²SCAN+rVV10 points that relax a cluster, with the search for lower states (first steps chosen on PET-MAD-S v1.6.0, corrected to them), in the DFT code, 2 runs (100 atoms): 467 to 700 s each on 32 vCPUs (AMD EPYC).", "RPBE points that relax a cluster, with the search for lower states (first steps chosen on PET-MAD-S v1.6.0, corrected to them), in the DFT code, 2 runs (100 atoms): 211 to 447 s each on 32 vCPUs (AMD EPYC).", "PBEsol points that relax a cluster, with the search for lower states (first steps chosen on PET-MAD-S v1.6.0, corrected to them), in the DFT code, 2 runs (100 atoms): 204 to 269 s each on 32 vCPUs (AMD EPYC).", "r²SCAN+rVV10 single points of a cluster lifted off its slab, with the search for lower states, in the DFT code, 2 runs (4 atoms): 48 to 148 s each on 8 vCPUs (AMD EPYC, Intel Xeon)."]}